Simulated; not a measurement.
{"series": "Wet etching by H₃O⁺ (hydrolysis), with 6 further water molecules: Si–CH₃, with OH or F on the centre", "what_changes": "the number of F groups on the centre", "about": "These values are gathered from the members' own records, and the series may have further members that aren't given here. A pair of members is compared in the methods that have both. The methods disagree on it if two put it in opposite orders, each by more than any stated margin, and it's otherwise too close to tell if one is within that margin. Signs are counted likewise. A percentage is null where the mean size is within the margin. Agreement between methods doesn't show that they're right.", "quantities": [{"quantity": "the free-energy barrier at 25 °C, in kJ/mol, as the largest rise from the separate reactants, their complex or an intermediate", "methods_and_checks": ["Each cluster is a free molecule, whose name gives the bond that breaks after a dash, or as atoms 1 and 2 of its SMILES, and one step's rate isn't a film's etch rate. The functionals' values are def2-TZVPD single points by PySCF 2.15.1, in SMD water unless another continuum is named, on B3LYP-D4's structures, which a learned potential proposed, and with B3LYP-D4's vibrations. Any CCSD(T) is Psi4 1.11's DLPNO, with MP2's correction to the basis limit and ωB97M-V's solvation. The separate reactants are the cluster alone, and the etchant with its waters, each at 1 mol/L but for water, which is pure. Every method's barrier is along the path whose top is the lowest found by ωB97M-V, though it may start from a minimum beside that path, and every method's highest free energy is on that same path, which needn't be the lowest by the other methods. These calculations missed their check against measurements. ωB97M-V's barriers are 13 kJ/mol (17%) off on average for molecules in water, and order 49 of 53 clearly different pairs rightly, but its differences are about as far off as the measured ones are large. Against films' etch rates it's 27 kJ/mol (30%) off for Si, Ge and their compounds, and 44 (54%) too low for metals' oxides. It orders only 24 of 35 clear pairs of films rightly, and wrongly makes nitride faster than silica in dilute HF, and Ge slower than Si in H₂O₂.", "H₃O⁺ has to stay beside the bond, and one of its own few waters attacks, so its barrier is probably higher than in a bath. ", "Water's own path also runs in such a bath, so a barrier above water's doesn't mean that this etchant slows the step."], "members": [{"member": "Si(OH)₃–CH₃", "note": "Dissociative.", "ωB97M-V": 177.1, "PBE0-D3(BJ)": 168.1, "r²SCAN-D4": 157.2, "LC-ωPBE-D3(BJ)": 181.4, "ωB97M-V in C-PCM": 177.4}, {"member": "SiF₃–CH₃", "note": "Associative.", "ωB97M-V": 161.4, "PBE0-D3(BJ)": 155.2, "r²SCAN-D4": 140.2, "LC-ωPBE-D3(BJ)": 160.5, "ωB97M-V in C-PCM": 172.7}], "agreement": {"margin": 4.0, "all methods": {"on_each_member's_sign": {"agree": 2, "disagree": 0}, "on_each_pair's_order": {"agree": 1, "disagree": 0}}, "PBE0-D3(BJ) against ωB97M-V": {"on_each_member's_sign": {"agree": 2, "disagree": 0}, "on_each_pair's_order": {"agree": 1, "disagree": 0}, "mean_difference": -7.6, "mean_absolute_difference_as_percent_of_the_mean_size": 4.5, "mean_absolute_difference_in_changes_between_members_as_percent_of_their_mean_size": 17.8}, "r²SCAN-D4 against ωB97M-V": {"on_each_member's_sign": {"agree": 2, "disagree": 0}, "on_each_pair's_order": {"agree": 1, "disagree": 0}, "mean_difference": -20.6, "mean_absolute_difference_as_percent_of_the_mean_size": 12.1, "mean_absolute_difference_in_changes_between_members_as_percent_of_their_mean_size": 8.3}, "LC-ωPBE-D3(BJ) against ωB97M-V": {"on_each_member's_sign": {"agree": 2, "disagree": 0}, "on_each_pair's_order": {"agree": 1, "disagree": 0}, "mean_difference": 1.7, "mean_absolute_difference_as_percent_of_the_mean_size": 1.5, "mean_absolute_difference_in_changes_between_members_as_percent_of_their_mean_size": 33.1}, "ωB97M-V in C-PCM against ωB97M-V": {"on_each_member's_sign": {"agree": 2, "disagree": 0}, "on_each_pair's_order": {"agree": 1, "disagree": 0}, "mean_difference": 5.8, "mean_absolute_difference_as_percent_of_the_mean_size": 3.4, "mean_absolute_difference_in_changes_between_members_as_percent_of_their_mean_size": 70.1}}}, {"quantity": "the path's highest free energy above the separate reactants at 25 °C, in kJ/mol", "methods_and_checks": ["Each cluster is a free molecule, whose name gives the bond that breaks after a dash, or as atoms 1 and 2 of its SMILES, and one step's rate isn't a film's etch rate. The functionals' values are def2-TZVPD single points by PySCF 2.15.1, in SMD water unless another continuum is named, on B3LYP-D4's structures, which a learned potential proposed, and with B3LYP-D4's vibrations. Any CCSD(T) is Psi4 1.11's DLPNO, with MP2's correction to the basis limit and ωB97M-V's solvation. The separate reactants are the cluster alone, and the etchant with its waters, each at 1 mol/L but for water, which is pure. Every method's barrier is along the path whose top is the lowest found by ωB97M-V, though it may start from a minimum beside that path, and every method's highest free energy is on that same path, which needn't be the lowest by the other methods. These calculations missed their check against measurements. ωB97M-V's barriers are 13 kJ/mol (17%) off on average for molecules in water, and order 49 of 53 clearly different pairs rightly, but its differences are about as far off as the measured ones are large. Against films' etch rates it's 27 kJ/mol (30%) off for Si, Ge and their compounds, and 44 (54%) too low for metals' oxides. It orders only 24 of 35 clear pairs of films rightly, and wrongly makes nitride faster than silica in dilute HF, and Ge slower than Si in H₂O₂.", "H₃O⁺ has to stay beside the bond, and one of its own few waters attacks, so its barrier is probably higher than in a bath. ", "Water's own path also runs in such a bath, so a barrier above water's doesn't mean that this etchant slows the step."], "members": [{"member": "Si(OH)₃–CH₃", "ωB97M-V": 177.1, "PBE0-D3(BJ)": 168.1, "r²SCAN-D4": 157.2, "LC-ωPBE-D3(BJ)": 181.4, "ωB97M-V in C-PCM": 177.4}, {"member": "SiF₃–CH₃", "ωB97M-V": 161.4, "PBE0-D3(BJ)": 155.2, "r²SCAN-D4": 140.2, "LC-ωPBE-D3(BJ)": 160.5, "ωB97M-V in C-PCM": 172.7}], "agreement": {"margin": 4.0, "all methods": {"on_each_member's_sign": {"agree": 2, "disagree": 0}, "on_each_pair's_order": {"agree": 1, "disagree": 0}}, "PBE0-D3(BJ) against ωB97M-V": {"on_each_member's_sign": {"agree": 2, "disagree": 0}, "on_each_pair's_order": {"agree": 1, "disagree": 0}, "mean_difference": -7.6, "mean_absolute_difference_as_percent_of_the_mean_size": 4.5, "mean_absolute_difference_in_changes_between_members_as_percent_of_their_mean_size": 17.8}, "r²SCAN-D4 against ωB97M-V": {"on_each_member's_sign": {"agree": 2, "disagree": 0}, "on_each_pair's_order": {"agree": 1, "disagree": 0}, "mean_difference": -20.6, "mean_absolute_difference_as_percent_of_the_mean_size": 12.1, "mean_absolute_difference_in_changes_between_members_as_percent_of_their_mean_size": 8.3}, "LC-ωPBE-D3(BJ) against ωB97M-V": {"on_each_member's_sign": {"agree": 2, "disagree": 0}, "on_each_pair's_order": {"agree": 1, "disagree": 0}, "mean_difference": 1.7, "mean_absolute_difference_as_percent_of_the_mean_size": 1.5, "mean_absolute_difference_in_changes_between_members_as_percent_of_their_mean_size": 33.1}, "ωB97M-V in C-PCM against ωB97M-V": {"on_each_member's_sign": {"agree": 2, "disagree": 0}, "on_each_pair's_order": {"agree": 1, "disagree": 0}, "mean_difference": 5.8, "mean_absolute_difference_as_percent_of_the_mean_size": 3.4, "mean_absolute_difference_in_changes_between_members_as_percent_of_their_mean_size": 70.1}}}]}